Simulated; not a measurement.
{"material": "P6₃/mmc Hf₃Al₃C₅(0001) on P-3m1 La₂O₃(0001)", "family": "metals on semiconductors and insulators", "design": {"substrate": "La2O3", "film": "Hf3Al3C5", "fit": 1}, "method": "One abrupt interface between two stoichiometric slabs in vacuum, at 0 K, with the film strained to the substrate. Indices are on the axes of each space group's standard setting. Each crystal was relaxed beforehand in r²SCAN+rVV10 in VASP. The learned potential PET-MAD ranked its faces and endings, and with D3 chose the arrangement, and but for magnetic metals and some other magnets set the film's thinning and inner displacements and each slab's far face, which DFT holds as they are. r²SCAN+rVV10 in our DFT code (PAW, 480 eV, dipole correction) relaxed up to 6 Å on each side of the interface, and the same atoms of each slab alone, for up to three pairs of endings. The values are those of the pair with the highest work of separation less the cost of its two cuts, which is the potential's less what the bare slabs gain in DFT. Band edges are those of the unstrained bulk crystals in HSE06, plus any spin–orbit shift from r²SCAN in VASP, lined up by the atoms' potentials in each slab's middle, and followed to the interface along any field there.", "check_against_measurements": {"summary": "The barriers were compared with published measurements on 249 pairs, whatever face was measured and with a pair's two barriers related by its measured gap, and were 0.45 eV off for electrons and 0.53 for holes (root mean square), with the largest misses on wide gaps. Their differences between two substrates under one metal beat predicting none, though for electrons only narrowly without the gaps of over 5 eV, but those between two metals on one substrate didn't: they were 0.44 eV off against 0.38, though 70% of those measured at 0.2 eV or more had the right sign. The works were compared with those of 62 pairs, mostly from liquid drops on ceramics or glass and then raised by 28% (the median by which the solid metals' calculated surface energies exceed their liquids' measured surface tensions), and were 0.76 J/m² too high on average, most of all on nitrides, SiC and diamond, and their differences were worse than predicting none (1.04 against 0.54 J/m²). The dipole is unchecked. Where two metals' barriers were calculated to differ by 0.65 eV or more, the measured difference was typically a third of that, so a ranking of metals is the calculation's, and may not hold in real contacts. The 25 electron barriers that were calculated at 0.6 eV or less, with 1.5 eV or more for holes, were 0.5 eV too low on average. About a fifth of the library was added after this comparison: most of its magnets, ordered alloys and semimetals, every crystal of over 24 atoms, and those with Pr, Nd or a noble gas. Eleven electron barriers with those metals, seven of them Cr's, were then 0.77 eV off, or 0.43 without Cr on BN, which was 2.2 eV too low. Three more were stopped unfinished.", "properties": {"electron barrier": {"bar": "missed, with an error in a change of substrate of 0.63 eV, against a bar of 0.40 and 1.31 for predicting no change", "least_change_taken_as_resolved": "0.65 eV"}, "hole barrier": {"bar": "missed, with an error in a change of substrate of 0.80 eV, against a bar of 0.40 and 1.71 for predicting no change", "least_change_taken_as_resolved": "0.8 eV"}}, "failed": {"a barrier's change between two metals on one substrate": "an error of 0.44 eV, against a bar of 0.40 and 0.38 for predicting no change", "work of separation": "an error in a change of 1.04 J/m², against a bar of 0.45 and 0.54 for predicting no change"}}, "known_limit": "Against measurements of liquid metals on crystals with a gap, this method's works of separation did worse than predicting no change. They are those of ideal, clean faces, and can be many times the measured ones, above all on diamond, SiC and nitrides.", "warnings": ["Nothing tests how far the two crystals would react in time, or whether this interface could be grown. Other faces, endings or oxygen contents can give very different values."], "caution": "Some of these results are doubtful; see the notes after them.", "substrate": {"formula": "La2O3", "space_group": "P-3m1", "lattice_lengths_A": [3.924, 3.924, 6.077], "face": "(0001)", "cells_in_the_ending": 1, "outer_planes_before_relaxing": "O, La at 0.7 Å, O at 2.1 Å", "on_the_relaxed_bare_face": "each element's outermost atom lies at a depth of 0.0 Å for O and 0.6 Å for La", "hse06_gap_eV": 5.27, "r2scan_rvv10_gap_without_spin_orbit_coupling_eV": 4.18, "spin_orbit_coupling_included": true, "bare_ionisation_energy_eV": 6.37, "bare_electron_affinity_eV": 1.09}, "film": {"formula": "Hf3Al3C5", "space_group": "P6_3/mmc", "lattice_lengths_A": [3.312, 3.312, 27.327], "face": "(0001)", "cells_in_the_ending": 1, "outer_planes_before_relaxing": "Al, C at 0.7 Å, Hf at 2.2 Å", "on_the_relaxed_bare_face": "each element's outermost atom lies at a depth of 0.0 Å for Al, 0.5 Å for C and 2.2 Å for Hf", "note": "The lattice lengths are the unstrained crystal's, and the bare levels the strained film's.", "bare_work_function_eV": 2.81}, "fit": "4 cells of Hf₃Al₃C₅(0001) on 3 of La₂O₃(0001), with [2-1-10] along [1-100], in 40.0 Å² and 89 atoms; the film is strained by +2.6% and +2.6% in the plane and −1.3% along its normal", "values": {"electron_barrier_eV": 0.41, "hole_barrier_eV": 4.86, "work_of_separation_J_per_m2": 1.41, "shortest_distance_across_A": 1.83, "interface_dipole_eV": 1.3}, "standard_errors": {}, "definitions": {"electron_barrier_eV": "The substrate's conduction edge less the Fermi level.", "hole_barrier_eV": "The Fermi level less the substrate's valence edge.", "work_of_separation_J_per_m2": "The energy to part the interface into two relaxed slabs, with the film still strained.", "shortest_distance_across_A": "The shortest distance between an atom of the substrate and one of the film.", "interface_dipole_eV": "How far joining raises the film's levels against the substrate's, from where a common vacuum level puts them."}, "search": ["the learned potential PET-MAD, with D3's dispersion, relaxed 32 placings of 2 pairs of endings, and has a work of separation of 1.92 J/m² for this one", "La₂O₃ ends, before relaxing and in one cell of its face, in O, La at 0.7 Å, O at 2.1 Å", "Hf₃Al₃C₅ ends, before relaxing and in one cell of its face, in Al, C at 0.7 Å, Hf at 2.2 Å"], "other_endings": ["in the same DFT with Hf₃Al₃C₅ ending in AlC, Al at 2.0 Å, C at 2.7 Å, which ranks 0.45 J/m² behind: electron barrier 2.73 eV, hole barrier 2.55 eV, dipole +0.75 eV and work of separation 0.99 J/m², with a bare work function of 4.57 eV for Hf₃Al₃C₅ and Al–O nearest across (its joined cell's furthest atom, of O, moved 0.96 Å)"], "bonding": "shortest distance across 1.83 Å (Al–O, the film's atom first); contacts within 1.17 times their covalent radii and 0.7 Å of both atoms' shortest: Al–O 7.5 per nm² at 1.83 Å, Al–La 2.5 per nm² at 3.08 Å", "structure": {"cell_A": [[0.0, 6.797, 0.0], [-5.886, -3.398, 0.0], [0.0, 0.0, 44.8]], "symbols": "O La O La O O La O La O O La O La O O La O La O O La O La O O La O La O O La O La O O La O La O O La O La O Al C Al C Hf C Hf C Hf C Al Al C Al C Hf C Hf C Hf C Al Al C Al C Hf C Hf C Hf C Al Al C Al C Hf C Hf C Hf C Al", "substrate_atoms": 45, "positions_from_the_learned_potential_A": [[-3.93, 2.26, 7.09], [-1.96, 1.13, 7.72], [-3.92, 0.01, 9.25], [-3.93, 2.26, 10.75], [-1.96, 1.13, 11.42], [-3.92, 2.27, 13.19], [-1.96, 1.13, 13.85], [-3.92, 0.0, 15.34], [-3.92, 2.27, 16.83], [-1.96, 1.13, 17.49], [-3.92, 2.27, 19.41], [-1.95, 1.11, 19.88], [-3.78, -0.1, 21.6], [-3.93, 2.26, 22.84], [-2.04, 1.91, 24.11], [-0.0, 2.26, 7.09], [-3.93, 4.53, 7.72], [-5.88, -3.39, 9.25], [-0.0, 2.26, 10.75], [-3.92, 4.53, 11.42], [-0.0, 2.27, 13.19], [-3.92, -2.27, 13.85], [0.0, 0.0, 15.34], [-0.0, 2.27, 16.83], [-3.92, -2.27, 17.49], [-5.89, -1.13, 19.34], [-3.91, -2.24, 19.88], [-0.16, -0.07, 21.6], [-0.01, 2.26, 23.09], [-4.57, 4.08, 24.11], [-1.96, 5.66, 7.09], [-0.0, 4.53, 7.72], [-1.96, 3.4, 9.25], [-1.96, 5.66, 10.75], [-5.88, 1.13, 11.42], [-1.96, 5.66, 13.19], [-0.0, 4.53, 13.85], [-1.96, 3.4, 15.34], [-1.96, 5.66, 16.83], [-0.0, 4.53, 17.49], [-1.96, 5.66, 19.28], [-0.03, 4.53, 19.88], [-1.94, 3.57, 21.6], [-1.96, -1.13, 22.77], [-5.19, 0.81, 24.1], [-2.96, 3.97, 37.71], [-1.0, 3.97, 37.52], [-0.99, 3.97, 35.56], [-2.95, 3.97, 34.67], [-1.97, -1.13, 33.3], [-0.99, 3.97, 32.03], [-2.95, 3.97, 30.71], [-1.97, -1.13, 29.36], [-1.01, 3.97, 28.13], [-2.92, 3.94, 26.68], [-1.97, -1.13, 25.94], [-2.96, 0.57, 37.71], [-1.0, 0.57, 37.52], [-0.99, 0.57, 35.56], [-2.95, 0.57, 34.67], [-1.97, 2.27, 33.3], [-0.99, 0.57, 32.03], [-2.95, 0.57, 30.71], [-1.97, 2.27, 29.36], [-0.98, 0.56, 28.13], [-2.99, 0.55, 26.68], [-1.99, 2.2, 25.9], [-0.02, 5.67, 37.71], [-3.94, 2.27, 37.52], [-3.93, 2.27, 35.56], [-0.01, 5.67, 34.67], [-4.92, -2.83, 33.3], [-3.93, 2.27, 32.03], [-0.01, 5.66, 30.71], [-4.92, -2.83, 29.36], [-3.93, 2.27, 28.13], [-0.0, 5.71, 26.68], [-4.84, 3.98, 25.9], [-0.02, 2.27, 37.71], [-3.94, -1.13, 37.52], [-3.93, -1.13, 35.56], [-0.01, 2.27, 34.67], [-4.92, 0.57, 33.3], [-3.93, -1.13, 32.03], [-0.01, 2.27, 30.71], [-4.92, 0.57, 29.36], [-3.93, -1.12, 28.13], [-0.01, 2.27, 26.53], [-4.97, 0.63, 25.9]], "relaxed_positions_A": [[-3.93, 2.26, 7.09], [-1.96, 1.13, 7.72], [-3.92, 0.01, 9.25], [-3.93, 2.26, 10.75], [-1.96, 1.13, 11.42], [-3.92, 2.27, 13.19], [-1.96, 1.13, 13.85], [-3.92, 0.0, 15.34], [-3.92, 2.27, 16.83], [-1.96, 1.13, 17.49], [-3.92, 2.26, 19.41], [-1.93, 1.1, 19.93], [-3.79, -0.14, 21.57], [-3.92, 2.26, 22.81], [-2.04, 1.84, 24.07], [-0.0, 2.26, 7.09], [-3.93, 4.53, 7.72], [-5.88, -3.39, 9.25], [-0.0, 2.26, 10.75], [-3.92, 4.53, 11.42], [0.0, 2.27, 13.19], [-3.92, -2.27, 13.85], [0.0, 0.0, 15.34], [0.0, 2.27, 16.83], [-3.92, -2.27, 17.49], [-5.88, -1.13, 19.28], [-3.9, -2.22, 19.93], [-0.16, -0.03, 21.55], [0.0, 2.26, 23.09], [-4.51, 4.1, 24.07], [-1.96, 5.66, 7.09], [-0.0, 4.53, 7.72], [-1.96, 3.4, 9.25], [-1.96, 5.66, 10.75], [-5.88, 1.13, 11.42], [-1.96, 5.66, 13.19], [0.0, 4.53, 13.85], [-1.96, 3.4, 15.34], [-1.96, 5.66, 16.83], [0.0, 4.53, 17.49], [-1.96, 5.66, 19.2], [-0.05, 4.53, 19.92], [-1.91, 3.55, 21.55], [-1.94, -1.14, 22.83], [-5.27, 0.87, 24.06], [-2.97, 3.97, 37.68], [-1.01, 3.97, 37.5], [-1.0, 3.97, 35.54], [-2.96, 3.97, 34.64], [-1.98, -1.13, 33.27], [-1.0, 3.97, 32.0], [-2.97, 3.98, 30.69], [-1.98, -1.13, 29.32], [-1.02, 3.97, 28.1], [-2.92, 3.93, 26.64], [-1.99, -1.12, 25.91], [-2.97, 0.57, 37.68], [-1.01, 0.57, 37.5], [-1.0, 0.57, 35.54], [-2.96, 0.57, 34.64], [-1.98, 2.27, 33.27], [-1.0, 0.57, 32.0], [-2.96, 0.58, 30.69], [-1.98, 2.27, 29.32], [-0.99, 0.55, 28.1], [-3.02, 0.56, 26.64], [-2.0, 2.18, 25.86], [-0.03, 5.67, 37.68], [-3.95, 2.27, 37.5], [-3.94, 2.27, 35.54], [-0.02, 5.67, 34.64], [-4.92, -2.83, 33.27], [-3.94, 2.27, 32.0], [-0.02, 5.67, 30.69], [-4.93, -2.82, 29.33], [-3.94, 2.27, 28.11], [-0.01, 5.73, 26.64], [-4.83, 3.99, 25.86], [-0.03, 2.27, 37.68], [-3.95, -1.13, 37.5], [-3.94, -1.13, 35.54], [-0.02, 2.27, 34.64], [-4.92, 0.57, 33.27], [-3.94, -1.13, 32.0], [-0.02, 2.27, 30.67], [-4.93, 0.57, 29.33], [-3.93, -1.11, 28.1], [-0.01, 2.27, 26.49], [-5.0, 0.64, 25.86]], "largest_force_eV_per_A": 0.047}, "notes_on_the_results": {"warnings": ["The slab of La₂O₃ carries a field, by which its levels are put 0.12 eV lower at the interface than in its middle. The values are less sure for that.", "Hf₃Al₃C₅ has few states at its Fermi level, which its faces, strain or doping can therefore move, and it's calculated without spin–orbit coupling."]}, "run_times": ["structure search with the learned potential PET-MAD and D3 (89 atoms): 110 s on 16 vCPUs (Intel Xeon).", "r²SCAN+rVV10 potentials and edges of a bulk crystal in our DFT code (5 atoms): 6 s on 16 vCPUs (AMD EPYC).", "HSE06 band edges of a bulk crystal in our DFT code (5 atoms): 7 s on 16 vCPUs (AMD EPYC).", "r²SCAN+rVV10 relaxation of a slab in our DFT code, 5 runs (44 to 89 atoms): 32 to 1,075 s each on 16 vCPUs (AMD EPYC, Intel Xeon).", "r²SCAN+rVV10 single point of a slab in our DFT code, 2 runs (89 atoms): 280 to 554 s each on 60 vCPUs (Intel Xeon).", "r²SCAN+rVV10 single point of a slab in our DFT code, 3 runs (44 to 45 atoms): 62 to 155 s each on 16 vCPUs (AMD EPYC, Intel Xeon)."]}